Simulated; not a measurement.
{"film": "amorphous In–Ga–Zn oxide (In:Ga:Zn = 2:1:1)", "defect": "one H in an oxygen vacancy", "series": "Single H atoms in oxygen vacancies in amorphous In–Ga–Zn oxide (In:Ga:Zn = 2:1:1), from site to site", "method": "Plane-wave PAW DFT in our DFT code, at the one k-point (¼, ¼, ¼) and at the film's own fixed lattice. r²SCAN found the structures, with the middle of a smooth cutoff at 330 eV in the searches and then at 540 eV. HSE06, DD-PBE0 and HISS are single points at those structures, at 510 eV. DD-PBE0 has 1/ε∞ = 0.267 of exact exchange, by the film's calculated ε∞, and HISS is a double range-separated hybrid. An even number of electrons was relaxed without spin, and then tested for a lower magnetic state in r²SCAN, but in the hybrids only at saddles with a narrow gap. \"HSE06, relaxed\" is no single point, but has each structure converged again in HSE06. At each charge DFT relaxed starting structures about the site, and for a full shell that stayed there a learned potential proposed more. The lowest form at the site was taken, which needn't be the lowest in the cell. Where hops were searched, it then settled, step by step, into any lower minimum that it reaches with its electrons kept, either over less than 0.2 eV or, if that minimum is no hop away, by a way no higher than its lowest hop. Values are for the settled form unless they say otherwise. Only forms with the H on metal were searched, and a hydroxyl beside trapped electrons may lie lower. Further electrons count as the defect's if a metal within 4.2 Å of the H has a good share of them, so their trap may be a new bond beside it. Some starts at −1 moved metals or an O by 1 to 3 Å to make room for one, and how fast such a form arises is unknown. The learned potential followed up only the first round of those starts, and only where that gave a new or lower form. A hop moves an O or H by over 1.5 Å to another site, or changes what an H is bonded to. It keeps any trapped electrons at every minimum and saddle on its way, and in r²SCAN has a barrier back of at least 0.15 eV. Its barrier is r²SCAN's highest saddle over the start, with no zero-point energy or correction for images. Where it has several, those within 0.1 eV of that one were tested too, and some lower ones, as where its prefactor is large. Its rate adds the waiting time over any of them that lengthens the wait by a quarter or more in some method. An untested one may still be the slowest. A rate is along that one way, and counts no time in any minimum but the start. A hop's end may fall further. A single hop may be undone, so these aren't the activation energies of diffusion. Climbing-image nudged elastic bands (NEBs) ran towards the likeliest neighbouring minima. A saddle was sought at each hump, and any that converged was relaxed down both sides, until saddles, or NEBs with no hump, joined the two ends, or a few rounds had run. The lowest hops found are given, with each sort of end in turn. Rates are from harmonic transition-state theory with quantum modes and no thermal expansion, times Skodje and Truhlar's tunnelling factor for a parabolic barrier. A prefactor is one saddle's rate divided by exp(−barrier/kT), so it includes the zero-point energy, which the barrier leaves out. Every method's rate has r²SCAN's prefactor, in which any other mode within 15 cm⁻¹ of zero counts as 15. The modes are the whole cell's, at the lower cutoff. Structures and charges are r²SCAN's. In, Ga and Zn count as bonded to O within 2.65, 2.35 and 2.5 Å, and to H within 2.45, 2.2 and 2.25. A bond to O is broken or made if it passes that by 0.15 Å on both sides. Coordinates are in Å from the O, the vacant site, the H or the middle of two H.", "film's_making": "The film is modelled by 8 cubic, periodic and stoichiometric cells of 171 atoms, with no surface and no hydrogen of their own. A learned potential cooled each from a melt, at 10 K/ps from 1,900 to 700 K, at no pressure. r²SCAN relaxed the cells to zero pressure, though a cube keeps a shear stress of about 1 GPa, and aged them: it put a vacancy (neutral, and +2) or a proton at each O, or a hydride beside each metal atom, relaxed, undid that and relaxed again, and kept any form that was over 0.04 eV lower with no O–O or metal–metal bond. A wider search can still find lower ones. A sputtered or ALD film isn't made so, and its structure may differ.", "known_errors": "At 34 sites r²SCAN's search was repeated with twice the effort and another seed. Of their 50 lowest barriers, 37 stayed within 0.05 eV. The rest moved by a median of 24%, and three several-fold, mostly as the defect began in another form. At the full cutoff and with opposite finite differences, 12 hops' r²SCAN prefactors moved by 0.08 of a decade (root mean square; 20%), but the harmonic approximation itself wasn't tested. Converged again in cells eight times as large, in r²SCAN at the lower cutoff, 61 barriers moved by 0.10 eV (root mean square; 12% of their mean), and most where the defect rearranges the film widely. Nine more had saddles whose filled level lay over r²SCAN's conduction edge or within 0.3 eV of it, and at least four of those ionised. Even with their electrons kept at the defect, the nine fell by 25% on average (17% in HSE06 at those structures), and two by over 75%. At the same structures, 31 r²SCAN barriers differed in VASP by 0.05 eV (root mean square; 6%). Against the RPA at the same structures, 36 barriers of defects with H were on average 12% lower in r²SCAN, and 7 to 8% in HSE06 and DD-PBE0, while HISS's scattered by 12%. For 24 of bare vacancies, the root mean square difference was 5% in HSE06 and DD-PBE0, 10% in r²SCAN and 14% in HISS.", "lab_check": "We found no measured barrier or rate that is known to be this defect's, so these values are unchecked. Models of films' anneals and transistors' drift that were built on like calculations have missed their tests against measurements.", "cell": {"atoms": "In36 Ga18 Zn18 O99", "side_Å": 13.0, "film's_density_g/cm³": 6.1}, "site": "cell 3, site 140 (GaZn2), an O that was chosen at random, apart from its cell's others", "charges": [{"charge": "+1", "start": {"vacant_O_site_in_the_perfect_film": {"its_metals_(and_how_many_O_each_has)": "Ga at 1.81 Å (4 O), Zn at 1.93 Å (4 O), Zn at 1.98 Å (4 O)", "Bader_charge_e": -1.31, "electron's_potential_energy_over_the_mean_at_O_eV": -0.02}, "hydrogen_is": "H on metal", "hydrogen": [{"nearest_O_Å": 2.779, "its_metals": "Ga at 1.61 Å (3 O), Zn at 1.85 Å (3 O)", "Bader_charge_e": -0.43}]}, "search": "36 relaxations at neighbouring places, 26 NEBs and 30 saddles", "hops": [{"hop": "from H on metal to a hydroxyl", "saddles_on_the_way": 1, "H_moves_Å": [2.29], "film's_change": {"furthest_move": "Zn by 1.43 Å", "move_over_0.5_Å": "1 Zn", "bonds_broken": "1 Zn–O", "bonds_made": "1 Ga–O and 1 Zn–O"}, "saddle": {"its_unstable_mode_moves_most": "H", "hydrogen": [{"nearest_O_Å": 1.4, "next_O_Å": 2.84, "between_those_O_Å": 4.0, "nearest_O's_metals": "Ga at 1.91 Å (4 O), Zn at 1.96 Å (4 O), Zn at 2.06 Å (3 O)", "its_metals": "Zn at 1.79 Å (3 O), Ga at 1.87 Å (3 O)", "Bader_charge_e": 0.03}], "atoms_within_3.5_Å_of_the_moving_H_xyz": "H 0.00 0.00 0.00; O 1.23 0.40 0.52; Zn -0.52 1.36 1.03; Ga -1.63 -0.46 -0.77; Zn 1.60 -1.38 1.26; O -1.04 -1.95 -1.79; Ga 2.75 1.15 -0.38; O -0.94 2.89 -0.03; O -2.42 0.86 -1.83; O 2.22 -2.53 -0.14; O 0.60 0.37 -3.31; O 0.37 -2.50 2.36", "imaginary_wavenumber_cm⁻¹": 1252}, "end": {"hydrogen_is": "a hydroxyl", "hydrogen": [{"nearest_O_Å": 0.97, "next_O_Å": 2.58, "between_those_O_Å": 3.46, "nearest_O's_metals": "Ga at 1.91 Å (4 O), Zn at 1.98 Å (4 O)", "Bader_charge_e": 0.6}], "trapped_electrons": {"of_the_highest_filled_level": "Ga with 3 O has 23% (and gains 0.75 e), Zn with 3 O has 20% (and gains 0.42 e)", "closest_of_those_metals": "Ga–Zn at 2.55 Å, against 3.10 in the perfect film"}}, "end_over_the_start_eV": {"r²SCAN": 0.03, "HSE06": 0.07, "DD-PBE0": 0.11, "HISS": 0.37, "HSE06, relaxed": 0.05}, "barrier_eV": {"r²SCAN": 1.34, "HSE06": 1.38, "DD-PBE0": 1.41, "HISS": 1.62, "HSE06, relaxed": 1.39}, "barrier's_range_across_methods": {"eV": 0.28, "percent_of_their_mean": 19}, "zero-point_change_eV": -0.08, "rates": {"100 °C": {"prefactor_THz": 44.0, "log10_of_the_rate_per_second": {"r²SCAN": -4.5, "HSE06": -5.0, "DD-PBE0": -5.4, "HISS": -8.2, "HSE06, relaxed": -5.1}, "range_in_decades": 3.8, "H's_rate_over_D's": 3.8}, "250 °C": {"prefactor_THz": 14.0, "log10_of_the_rate_per_second": {"r²SCAN": 0.2, "HSE06": -0.1, "DD-PBE0": -0.4, "HISS": -2.5, "HSE06, relaxed": -0.2}, "range_in_decades": 2.7, "H's_rate_over_D's": 2.2}, "400 °C": {"prefactor_THz": 8.7, "log10_of_the_rate_per_second": {"r²SCAN": 2.9, "HSE06": 2.6, "DD-PBE0": 2.4, "HISS": 0.8, "HSE06, relaxed": 2.5}, "range_in_decades": 2.1, "H's_rate_over_D's": 1.8}}}, {"hop": "from H on metal to a hydroxyl", "saddles_on_the_way": 1, "H_moves_Å": [3.35], "film's_change": {"furthest_move": "O by 0.87 Å", "move_over_0.5_Å": "2 O and 1 Ga", "bonds_broken": "1 Ga–O and 1 Zn–O", "bonds_made": "1 Zn–O"}, "saddle": {"its_unstable_mode_moves_most": "H", "hydrogen": [{"nearest_O_Å": 1.543, "its_metals": "Ga at 1.81 Å (3 O)", "Bader_charge_e": 0.0}], "atoms_within_3.5_Å_of_the_moving_H_xyz": "H 0.00 0.00 0.00; O -0.50 -1.11 0.94; Ga -0.21 0.47 -1.73; Zn -2.33 -0.87 0.38; O -1.93 -0.49 -1.60; Zn 0.69 -0.60 2.43; Zn 1.32 2.26 -0.20; O 2.04 -1.50 1.20; Ga 0.95 -2.78 0.38; O 0.55 -0.90 -2.85; Zn 3.19 -0.33 0.05; Zn -1.01 -2.14 -2.34; O 0.10 1.16 3.13; O -0.30 -3.19 -0.96; O 3.07 1.52 -0.42; O -0.74 1.83 -2.88", "imaginary_wavenumber_cm⁻¹": 1207}, "end": {"hydrogen_is": "a hydroxyl", "hydrogen": [{"nearest_O_Å": 0.994, "next_O_Å": 1.7, "between_those_O_Å": 2.69, "nearest_O's_metals": "Zn at 2.03 Å (4 O), Zn at 2.05 Å (5 O), In at 2.24 Å (6 O)", "Bader_charge_e": 0.6}], "trapped_electrons": {"of_the_highest_filled_level": "Ga with 3 O has 27% (and gains 0.80 e), Zn with 3 O has 19% (and gains 0.35 e)", "closest_of_those_metals": "Ga–Zn at 2.48 Å, against 3.10 in the perfect film"}}, "end_over_the_start_eV": {"r²SCAN": -0.22, "HSE06": -0.18, "DD-PBE0": -0.15, "HISS": 0.07, "HSE06, relaxed": -0.18}, "barrier_eV": {"r²SCAN": 1.73, "HSE06": 1.9, "DD-PBE0": 1.95, "HISS": 2.28}, "barrier's_range_across_methods": {"eV": 0.54, "percent_of_their_mean": 28}, "zero-point_change_eV": -0.13, "rates": {"100 °C": {"prefactor_THz": 7300.0, "log10_of_the_rate_per_second": {"r²SCAN": -7.5, "HSE06": -9.7, "DD-PBE0": -10.4, "HISS": -14.9}, "range_in_decades": 7.4, "H's_rate_over_D's": 3.6}, "250 °C": {"prefactor_THz": 2000.0, "log10_of_the_rate_per_second": {"r²SCAN": -1.4, "HSE06": -3.0, "DD-PBE0": -3.5, "HISS": -6.6}, "range_in_decades": 5.2, "H's_rate_over_D's": 2.2}, "400 °C": {"prefactor_THz": 1200.0, "log10_of_the_rate_per_second": {"r²SCAN": 2.1, "HSE06": 0.9, "DD-PBE0": 0.5, "HISS": -2.0}, "range_in_decades": 4.1, "H's_rate_over_D's": 1.8}}, "notes": ["At the saddle, relaxing in HSE06 led to another structure, with a move of 0.6 Å, so that has no value.", "Its prefactor is unusually large, as the modes are much softer at the saddle. The harmonic rate may be too high."]}, {"hop": "H moves among the metals", "saddles_on_the_way": 1, "H_moves_Å": [3.59], "film's_change": {"furthest_move": "O by 1.73 Å", "move_over_0.5_Å": "2 O, 2 Zn and 1 Ga", "bonds_broken": "2 In–O and 1 Zn–O", "bonds_made": "1 In–O, 1 Ga–O and 2 Zn–O"}, "saddle": {"its_unstable_mode_moves_most": "H", "hydrogen": [{"nearest_O_Å": 2.305, "its_metals": "Ga at 1.61 Å (4 O), In at 2.40 Å (5 O)", "Bader_charge_e": -0.39}], "atoms_within_3.5_Å_of_the_moving_H_xyz": "H 0.00 0.00 0.00; Ga -1.43 -0.57 0.46; O 1.21 0.80 -1.79; In 0.10 -0.99 -2.18; O -0.50 -1.96 1.38; O -2.34 1.13 0.28; O -1.94 -0.76 -1.60; O 1.59 -2.09 -1.27; Zn 1.08 -2.81 0.47; Zn 0.76 1.96 2.40; O 2.16 0.80 2.28", "imaginary_wavenumber_cm⁻¹": 96}, "end": {"hydrogen_is": "H on metal", "hydrogen": [{"nearest_O_Å": 2.618, "its_metals": "Ga at 1.69 Å (3 O), In at 1.92 Å (4 O)", "Bader_charge_e": -0.48}]}, "end_over_the_start_eV": {"r²SCAN": 1.48, "HSE06": 1.56, "DD-PBE0": 1.58, "HISS": 1.75, "HSE06, relaxed": 1.54}, "barrier_eV": {"r²SCAN": 2.7, "HSE06": 2.75, "DD-PBE0": 2.78, "HISS": 3.02, "HSE06, relaxed": 2.74}, "barrier's_range_across_methods": {"eV": 0.31, "percent_of_their_mean": 11}, "zero-point_change_eV": -0.03, "rates": {"100 °C": {"prefactor_THz": 4.8, "log10_of_the_rate_per_second": {"r²SCAN": -23.8, "HSE06": -24.4, "DD-PBE0": -24.8, "HISS": -28.1, "HSE06, relaxed": -24.4}, "range_in_decades": 4.2, "H's_rate_over_D's": 1.1}, "250 °C": {"prefactor_THz": 4.4, "log10_of_the_rate_per_second": {"r²SCAN": -13.4, "HSE06": -13.8, "DD-PBE0": -14.1, "HISS": -16.4, "HSE06, relaxed": -13.8}, "range_in_decades": 3.0, "H's_rate_over_D's": 1.1}, "400 °C": {"prefactor_THz": 4.2, "log10_of_the_rate_per_second": {"r²SCAN": -7.6, "HSE06": -8.0, "DD-PBE0": -8.2, "HISS": -10.0, "HSE06, relaxed": -7.9}, "range_in_decades": 2.3, "H's_rate_over_D's": 1.0}}}]}], "note_on_the_runs": "A run of rough relaxations has up to four, with the time of all and the steps of the longest.", "run_times": ["rough r²SCAN relaxations of a search, in our DFT code, 9 runs (171 atoms): 400 to 746 s each on 8 vCPUs (AMD EPYC).", "rough r²SCAN bands, with their saddles and descents, in our DFT code, 26 runs (171 atoms): 259 to 1,964 s each on 8 vCPUs (AMD EPYC, Intel Xeon).", "r²SCAN saddle search and single point, in our DFT code, 3 runs (171 atoms): 241 to 350 s each on 8 vCPUs (AMD EPYC).", "single points in HSE06, DD-PBE0, HISS, with the search for lower states, in our DFT code, 6 runs (171 atoms): 43 to 54 s each on one H200.", "HSE06 saddle search and single point, in our DFT code, 3 runs (171 atoms): 29 to 73 s each on one H200.", "r²SCAN relaxation and single point, in our DFT code, 3 runs (171 atoms): 243 to 322 s each on 8 vCPUs (AMD EPYC).", "HSE06 relaxation and single point, in our DFT code, 2 runs (171 atoms): 24 to 29 s each on one H200.", "the whole cell's rough r²SCAN force constants, by finite differences, in our DFT code, 4 runs (171 atoms): 180 to 188 s each on one H200.", "HSE06 relaxation and single point, in our DFT code (171 atoms): 26 s on one H100."]}